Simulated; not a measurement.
{"formula": "La5Ag2C2", "space_group": "Pbam", "property": "magnetic ground state among collinear orders", "method": {"name": "r²SCAN", "program": "dft", "known_error": "On metals with no moment on V to Ni or in an f shell in our tests, it told rightly whether a magnet has a net moment or is an antiferromagnet in 4 of 7, gave moments to 7 of 18 that have no magnetic order, and made weak magnets' moments several times too large. Its competing phases and elements may have used any of our builds. Put on one zero, their energies agreed within 0.13 meV per atom in nine of ten, but about one magnetic run in fifty ended in another state."}, "notes": ["The moments are spins alone, and a site's is that within a sphere whose radius is about 0.4 of its atom's shortest bond.", "A label such as La1 counts that element's sites, in the structure's order.", "The polarisation is averaged over about 0.1 eV.", "r²SCAN can give a metal moments that are too large, or that the real one lacks, and can choose the wrong order."], "caution": "Some of these results are doubtful; see the notes after them.", "structure": {"cell": {"a": 9.088, "b": 13.386, "c": 4.036}, "sites": [["La", "2a", 0, 0, 0], ["La", "4g", 0.165, 0.2982, 0], ["La", "4h", 0.1559, 0.5607, 0.5], ["Ag", "4h", 0.0495, 0.824, 0.5], ["C", "4g", 0.0394, 0.4557, 0]], "relaxed_in": "r²SCAN", "starting_structure": "a guess, made by putting other elements into another crystal's structure, and relaxing or resizing it with learned potentials"}, "values": {"magnetic_order": "ferromagnetic", "kind_of_order_is_decided_in_this_method": false, "net_moment_μB_per_formula_unit": 0.86, "magnetisation_T": 0.041, "site_moments_μB": {"La1": 0.16, "La3": 0.04}, "spin_polarisation_at_fermi_level_percent": 6, "list_of_orders": [{"order": "parallel spins", "energy_meV_per_magnetic_atom": 0}, {"order": "spins opposed in none of the La1–La1 pairs at 4.04 Å and half at 8.09 Å", "energy_meV_per_magnetic_atom": 0.6}, {"order": "spins opposed in all of the La1–La1 pairs at 4.04 Å and all at 8.09 Å", "energy_meV_per_magnetic_atom": 1.0}, {"order": "spins opposed in all of the La1–La1 pairs at 4.04 Å and half at 8.09 Å", "energy_meV_per_magnetic_atom": 2.7}]}, "ground_state": {"method": "r²SCAN", "program": "dft", "energy_above_hull_meV_per_atom": 0}, "notes_on_the_results": {"notes": ["By their coarse meshes of k-points, the list's energies can be several meV off.", "The magnetic order is undecided, since the lowest states are too close to rank with confidence. One of them has opposed spins and no net moment, and the values are for another.", "No state is clearly lower than this one, of those found from seven collinear starts. The list's distances and energies, per magnetic atom, are from rougher runs with fewer k-points, on the structure relaxed from parallel spins. With the full k-points, and relaxed only where that promised a gain, the best other state of short period (spins opposed in all of the pairs at 4.04 Å and all at 8.09 Å) lies 2.2 meV per magnetic atom higher. Most of the moment lies outside the spheres of the atoms that count as magnetic, so these energies aren't couplings between those atoms' spins. An order that turns over less often, as with two layers up and two down, or unevenly, as with one spin in four, lies closer to parallel spins, at +1.9 meV per magnetic atom with the full k-points, but isn't counted as the best other state. The list leaves out further states, from +3.2 up. One rougher run, whose opposed spins are slight within the atomic spheres, ended 0.8 meV per magnetic atom below parallel spins, and isn't counted among the other states. The atoms that count as magnetic here are 1/5 of the La."]}}